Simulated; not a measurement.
{"formula": "Sr2AuO2F", "space_group": "R-3m", "property": "elastic stiffness", "method": {"name": "r²SCAN, from the stresses under strains of about 1% with the atoms relaxed, at 0 K", "program": "dft", "known_error": "In our tests of r²SCAN on semiconductors and insulators without moments, the bulk modulus was typically 6% from the measured one (167 crystals), and the shear modulus 4%, mostly too high (57)."}, "notes": ["The constants are the independent ones, in Voigt's notation, with x along a and y in the plane of a and b.", "The first three moduli are a polycrystal's, as Hill's means of Reuss's and Voigt's bounds, and they give the sound speeds and the Debye temperature. The hydrostatic bulk modulus is a single crystal's, in the limit of zero pressure. The minimum conductivity is Cahill's estimate of what vibrations alone would carry in the same solid fully disordered, at high temperature, and isn't the crystal's.", "An elastically stable crystal can still have unstable vibrations.", "The values leave out spin–orbit coupling.", "The remaining notes are on the crystal's structure and ground state.", "In our tests on compounds of Rh, Ir, Pd, Pt or Au with oxygen or a halogen, the gap in r²SCAN was typically 30 to 50% narrower than HSE06's, which may itself be too wide.", "With spin–orbit coupling a gap in r²SCAN is usually too narrow, so it needn't be nearer the real one than the gap without."], "structure": {"cell": {"a": 3.995, "c": 24.857}, "sites": [["Sr", "6c", 0, 0, 0.2292], ["Au", "3a", 0, 0, 0], ["O", "6c", 0, 0, 0.0807], ["F", "3b", 0, 0, 0.5]], "relaxed_in": "r²SCAN", "starting_structure": "a guess, made by putting other elements into a structure that a learned potential had relaxed, and scaling its cell"}, "values": {"bulk_modulus_GPa": 57.5, "shear_modulus_GPa": 12.6, "young_modulus_GPa": 35.2, "poisson_ratio": 0.4, "elastically_stable": true, "elastic_constants_GPa": {"C11": 91.2, "C12": 67.9, "C13": 46.2, "C33": 54.9, "C44": 13.7, "C14": -2.1}, "density_g_per_cm3": 6.14, "hydrostatic_bulk_modulus_GPa": 53.1, "bulk_modulus_bounds_GPa": [53.1, 62.0], "shear_modulus_bounds_GPa": [12.2, 13.0], "universal_anisotropy_index": 0.48, "bulk_over_shear_modulus": 4.58, "young_moduli_along_x_y_z_GPa": [35.4, 35.4, 28.1], "linear_compressibilities_along_x_y_z_per_TPa": [1.95, 1.95, 14.9], "longitudinal_sound_speed_km_per_s": 3.48, "transverse_sound_speed_km_per_s": 1.43, "mean_sound_speed_km_per_s": 1.62, "debye_temperature_K": 180, "minimum_lattice_thermal_conductivity_W_per_m_K": 0.49}, "ground_state": {"method": "r²SCAN", "program": "dft", "energy_above_hull_meV_per_atom": 84, "magnetic_order": "none"}, "run_times": {"this_property": ["r²SCAN relaxation in a fixed cell for the elastic constants, 5 runs (6 atoms, 200 k-points): from 9 s (2 steps) to 19 s (4 steps) on 4 vCPUs (AMD EPYC), summing to 80 s."]}}